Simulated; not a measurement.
{"formula": "Y3Ag2Sn4", "space_group": "C2/m", "property": "electric field gradients and quadrupole couplings", "method": {"name": "r²SCAN", "program": "dft", "known_error": "In our tests on 74 crystals, 83 quadrupole couplings of various elements lay typically 10% from the measured ones, and within 25% four times in five, though small ones can be far off."}, "notes": ["The gradients are for atoms at rest. Vzz is the tensor's principal value of largest size. A site's number counts its element's sites in the structure's order.", "Spin–orbit coupling is left out, which can move the gradients at and beside Sn. In our tests it moved some heavy elements' by next to nothing, and Bi's in Bi₂Se₃ by over half."], "caution": "Some of these results are doubtful; see the notes after them.", "values": {"sites": {"Y1": {"Vzz_1e21_V_per_m2": -0.75, "asymmetry": 0.5}, "Y2": {"Vzz_1e21_V_per_m2": 1.6, "asymmetry": 0.66}, "Ag": {"Vzz_1e21_V_per_m2": 2.4, "asymmetry": 0.05, "Vzz_axis": "towards a neighbouring Sn"}, "Sn1": {"Vzz_1e21_V_per_m2": 14.1, "asymmetry": 0.33}, "Sn2": {"Vzz_1e21_V_per_m2": -18.7, "asymmetry": 0.31}}}, "structure": {"cell": {"a": 11.682, "b": 4.564, "c": 8.854, "beta": 108.5}, "sites": [["Y", "2a", 0, 0, 0], ["Y", "4i", 0.3671, 0, 0.308], ["Ag", "4i", 0.3019, 0, 0.6193], ["Sn", "4i", 0.0655, 0, 0.3818], ["Sn", "4i", 0.2999, 0, 0.9308]], "relaxed_in": "r²SCAN", "starting_structure": "a guess, made by putting other elements into a known structure and scaling its cell"}, "ground_state": {"method": "r²SCAN", "program": "dft", "energy_above_hull_meV_per_atom": 65, "magnetic_order": "none"}, "notes_on_the_results": {"notes": ["By Löwdin's projections, Ag's d orbitals hold 9.77 electrons, and dxy + dx²−y² − (dxz + dyz)/2 − dz² is 0.00, with z along the axis of Vzz. These counts move charge from anions to cations, so they compare only between sites with like neighbours, and to about 0.03 electron. A positive imbalance makes Vzz more positive, but uneven p orbitals, which aren't counted, often outweigh it.", "At Y1, Y2, Sn1 and Sn2, a coarser mesh of k-points may change the gradient by up to a quarter, or by 0.04 × 10²¹ V/m² where it is small.", "The remaining notes are on the crystal's structure and ground state.", "The crystal's relaxation moved far from the starting structure."]}, "run_times": {"this_property": ["r²SCAN single point with electric field gradients, 2 runs (9 atoms): 23 s (972 k-points) and 37 s (1,728 k-points) on 16 vCPUs (AMD EPYC).", "r²SCAN single point (9 atoms, 480 k-points): 17 s on 16 vCPUs (AMD EPYC).", "Together these used 21 vCPU-minutes."]}}